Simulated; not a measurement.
{"series": "Single impacts of Ar at 25 eV on Si(100)-(2×1), with one Cl on each dimer atom, along the normal", "what_changes": "the aim", "about": "These values are gathered from the members' own records, and the series may have further members that aren't given here. A pair of members is compared in the methods that have both. The methods disagree on it if two put it in opposite orders, each by more than any stated margin, and it's otherwise too close to tell if one is within that margin. Signs are counted likewise. A percentage is null where the mean size is within the margin. Agreement between methods doesn't show that they're right.", "quantities": [{"quantity": "the share of its energy that the projectile takes away, in %", "methods_and_checks": ["Each value is from one trajectory of a neutral atom into a slab at rest, by Born–Oppenheimer dynamics in VASP in the functional that is named. It hasn't been checked against measurements. The periodic cells are small, which can change what leaves and the damage. Such cells were tested against much larger ones with Ar, on a learned potential. Where either cell lost an atom off its top, both lost as many in about 70%. The counts of broken bonds differed by 28% of their mean. Bonds are judged by distance."], "members": [{"member": "a point 0.1 Å from the highest Si atom", "note": "In r²SCAN: The Ar is reflected, and keeps 0.42 eV (1.7% of its energy). Nothing else leaves within 449 fs. Once relaxed, atoms of the slab that have moved by over 1 Å: 2 Cl (the deepest began 1.9 Å above the host's top), of which 2 took a like atom's place. The furthest move is 3.89 Å. Bonds between its remaining atoms that are broken: 2 Si–Cl. New ones: 2 Si–Cl (2.06 Å). That is only a rearrangement, within 0.2 eV of the untouched slab's energy. Its own record lists a doubt.", "r²SCAN": 1.7}, {"member": "a point 0.1 Å from the highest atom, which is Cl", "note": "In r²SCAN: The Ar is reflected, and keeps 0.46 eV (1.8% of its energy). Nothing else leaves within 548 fs. No bond is left broken or new.", "r²SCAN": 1.8}, {"member": "a point 0.1 Å from the middle of the widest gap between the top atoms", "note": "In r²SCAN: The Ar hasn't left by the end, when it's 3.1 Å beneath the host's top, with 0.0 eV of kinetic energy. Nothing leaves within 568 fs. The impact reaches the slab's back, so the slab wasn't relaxed. Its own record lists a doubt.", "r²SCAN": 0.0}, {"member": "point 1 of an evenly scattered sequence", "note": "In r²SCAN: The Ar hasn't left by the end, when it's 3.2 Å beneath the host's top, with 0.1 eV of kinetic energy. Nothing leaves within 569 fs. The impact reaches the slab's back, so the slab wasn't relaxed. Its own record lists a doubt.", "r²SCAN": 0.0}, {"member": "point 2 of an evenly scattered sequence", "note": "In r²SCAN: The Ar is reflected, and keeps 0.24 eV (1.0% of its energy). Nothing else leaves within 482 fs. No bond is left broken or new. Its own record lists a doubt.", "r²SCAN": 1.0}]}, {"quantity": "the projectile's greatest depth beneath the host's highest atom, in Å", "methods_and_checks": ["Each value is from one trajectory of a neutral atom into a slab at rest, by Born–Oppenheimer dynamics in VASP in the functional that is named. It hasn't been checked against measurements."], "members": [{"member": "a point 0.1 Å from the highest Si atom", "note": "Its own record lists a doubt.", "r²SCAN": -1.89}, {"member": "a point 0.1 Å from the highest atom, which is Cl", "r²SCAN": -3.09}, {"member": "a point 0.1 Å from the middle of the widest gap between the top atoms", "note": "Its own record lists a doubt.", "r²SCAN": 4.14}, {"member": "point 1 of an evenly scattered sequence", "note": "Its own record lists a doubt.", "r²SCAN": 4.11}, {"member": "point 2 of an evenly scattered sequence", "note": "Its own record lists a doubt.", "r²SCAN": -2.59}]}, {"quantity": "the greatest kinetic energy of any of the slab's atoms, in eV", "methods_and_checks": ["Each value is from one trajectory of a neutral atom into a slab at rest, by Born–Oppenheimer dynamics in VASP in the functional that is named. It hasn't been checked against measurements."], "members": [{"member": "a point 0.1 Å from the highest Si atom", "note": "Its own record lists a doubt.", "r²SCAN": 14.95}, {"member": "a point 0.1 Å from the highest atom, which is Cl", "r²SCAN": 12.1}, {"member": "a point 0.1 Å from the middle of the widest gap between the top atoms", "note": "Its own record lists a doubt.", "r²SCAN": 11.78}, {"member": "point 1 of an evenly scattered sequence", "note": "Its own record lists a doubt.", "r²SCAN": 11.79}, {"member": "point 2 of an evenly scattered sequence", "note": "Its own record lists a doubt.", "r²SCAN": 15.18}]}, {"quantity": "the potential energy at the step with the greatest force on the projectile, in eV", "methods_and_checks": ["Single points in VASP on structures from one r²SCAN trajectory for each member, counted from the slab at rest and the projectile far away. All the methods share those structures, and what an impact leaves is partly chance, so their agreement doesn't make a jump between members a trend. No such energy has been checked against a measurement."], "members": [{"member": "a point 0.1 Å from the highest Si atom", "note": "Its own record lists a doubt.", "r²SCAN": 10.74, "r²SCAN+rVV10": 10.63, "PBEsol": 10.01, "RPBE": 10.84}, {"member": "a point 0.1 Å from the highest atom, which is Cl", "r²SCAN": 13.82, "r²SCAN+rVV10": 13.72, "PBEsol": 13.04, "RPBE": 13.88}, {"member": "a point 0.1 Å from the middle of the widest gap between the top atoms", "note": "Its own record lists a doubt.", "r²SCAN": 13.81, "r²SCAN+rVV10": 13.62, "PBEsol": 12.91, "RPBE": 14.35}, {"member": "point 1 of an evenly scattered sequence", "note": "Its own record lists a doubt.", "r²SCAN": 13.94, "r²SCAN+rVV10": 13.75, "PBEsol": 13.03, "RPBE": 14.48}, {"member": "point 2 of an evenly scattered sequence", "note": "Its own record lists a doubt.", "r²SCAN": 12.23, "r²SCAN+rVV10": 12.12, "PBEsol": 11.47, "RPBE": 12.3}], "agreement": {"margin": 0.2, "all methods": {"on_each_member's_sign": {"agree": 5, "disagree": 0}, "on_each_pair's_order": {"agree": 7, "disagree": 0, "too_close_to_tell": 3}}, "r²SCAN+rVV10 against r²SCAN": {"on_each_member's_sign": {"agree": 5, "disagree": 0}, "on_each_pair's_order": {"agree": 7, "disagree": 0, "too_close_to_tell": 3}, "mean_difference": -0.14, "mean_absolute_difference_as_percent_of_the_mean_size": 1.1, "mean_absolute_difference_in_changes_between_members_as_percent_of_their_mean_size": 3.3}, "PBEsol against r²SCAN": {"on_each_member's_sign": {"agree": 5, "disagree": 0}, "on_each_pair's_order": {"agree": 7, "disagree": 0, "too_close_to_tell": 3}, "mean_difference": -0.816, "mean_absolute_difference_as_percent_of_the_mean_size": 6.3, "mean_absolute_difference_in_changes_between_members_as_percent_of_their_mean_size": 6.3}, "RPBE against r²SCAN": {"on_each_member's_sign": {"agree": 5, "disagree": 0}, "on_each_pair's_order": {"agree": 7, "disagree": 0, "too_close_to_tell": 3}, "mean_difference": 0.262, "mean_absolute_difference_as_percent_of_the_mean_size": 2.0, "mean_absolute_difference_in_changes_between_members_as_percent_of_their_mean_size": 17.9}}}]}